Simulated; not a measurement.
{"material": "Fddd Sc₂S₃(001) on F-43m GaP(110)", "family": "junctions of semiconductors and insulators", "design": {"substrate": "GaP", "film": "Sc2S3", "fit": 1}, "method": "One abrupt interface between two stoichiometric slabs in vacuum, at 0 K, with the film strained to the substrate. Indices are on the axes of each space group's standard setting. Each crystal was relaxed beforehand in r²SCAN+rVV10 in VASP. The learned potential PET-MAD ranked its faces and endings, and with D3 chose the arrangement, and but for magnetic metals and some other magnets set the film's thinning and inner displacements and each slab's far face, which DFT holds as they are. r²SCAN+rVV10 in our DFT code (PAW, 480 eV, dipole correction) relaxed up to 6 Å on each side of the interface, and the same atoms of each slab alone, for up to three pairs of endings. The values are those of the pair with the highest work of separation less the cost of its two cuts, which is the potential's less what the bare slabs gain in DFT. Band edges are those of the unstrained bulk crystals in HSE06, plus any spin–orbit shift from r²SCAN in VASP, lined up by the atoms' potentials in each slab's middle, and followed to the interface along any field there.", "check_against_measurements": {"summary": "The valence offsets were compared with published measurements on 103 pairs, whatever face was measured, and the conduction offsets on 40, many of them derived from measured gaps. They were 0.91 and 0.93 eV off (root mean square). Half of the valence offsets were within 0.38 eV, but 19 missed by over 1 eV, and the worst by 3.9 eV. Sorted afterwards, those with a face that is said to be made neutral by a partly filled plane, or with a warning of a field, did no better than predicting no change, and those with a gap of over 6 eV were about 1.2 eV off. The work and the dipole are unchecked. About a fifth of the library was added after this comparison: most of its magnets, ordered alloys and semimetals, every crystal of over 24 atoms, and those with Pr, Nd or a noble gas.", "properties": {"valence offset": {"bar": "missed, with a mean error in a change of 0.92 eV, against a bar of 0.35 and 1.76 for predicting no change", "least_change_taken_as_resolved": "0.95 eV"}, "conduction offset": {"bar": "missed, with a mean error in a change of 0.70 eV, against a bar of 0.35 and 1.42 for predicting no change", "least_change_taken_as_resolved": "0.95 eV"}}}, "known_limit": "Our DFT code often warns that a k-mesh, which is shifted off Γ, lacks the crystal's symmetry. For 107 bulk crystals with that warning, the HSE06 gaps were within 0.1 eV of VASP's. Its effect on the slabs is untested.", "warnings": ["Nothing tests how far the two crystals would react in time, or whether this interface could be grown. Other faces, endings or oxygen contents can give very different values."], "substrate": {"formula": "GaP", "space_group": "F-43m", "lattice_lengths_A": [5.434, 5.434, 5.434], "face": "(110)", "cells_in_the_ending": 1, "outer_planes_before_relaxing": "GaP, GaP at 1.9 Å", "on_the_relaxed_bare_face": "each element's outermost atom lies at a depth of 0.0 Å for P and 0.6 Å for Ga", "hse06_gap_eV": 2.21, "r2scan_rvv10_gap_without_spin_orbit_coupling_eV": 1.79, "spin_orbit_coupling_included": true, "bare_ionisation_energy_eV": 5.75, "bare_electron_affinity_eV": 3.54}, "film": {"formula": "Sc2S3", "space_group": "Fddd", "lattice_lengths_A": [7.385, 10.382, 22.053], "face": "(001)", "cells_in_the_ending": 1, "outer_planes_before_relaxing": "ScS₂, Sc₂S₂ at 1.8 Å", "on_the_relaxed_bare_face": "each element's outermost atom lies at a depth of 0.0 Å for S and 0.2 Å for Sc", "note": "The lattice lengths are the unstrained crystal's, and the bare levels the strained film's.", "hse06_gap_eV": 1.93, "r2scan_rvv10_gap_without_spin_orbit_coupling_eV": 1.31, "spin_orbit_coupling_included": false, "bare_ionisation_energy_eV": 6.15, "bare_electron_affinity_eV": 4.22}, "fit": "1 cell of Sc₂S₃(001) on 2 of GaP(110), with [1-10] along [1-1-2], in 41.8 Å² and 80 atoms; the film is strained by +4.7% and +4.1% in the plane and −1.8% along its normal", "values": {"valence_offset_eV": -1.19, "conduction_offset_eV": -1.47, "work_of_separation_J_per_m2": 1.21, "shortest_distance_across_A": 2.37, "interface_dipole_eV": -0.78, "alignment": "staggered (type II), with the lower conduction edge in Sc₂S₃ and the higher valence edge in GaP"}, "standard_errors": {}, "definitions": {"valence_offset_eV": "The film's valence edge less the substrate's.", "conduction_offset_eV": "The film's conduction edge less the substrate's.", "work_of_separation_J_per_m2": "The energy to part the interface into two relaxed slabs, with the film still strained.", "shortest_distance_across_A": "The shortest distance between an atom of the substrate and one of the film.", "interface_dipole_eV": "How far joining raises the film's levels against the substrate's, from where a common vacuum level puts them."}, "search": ["the learned potential PET-MAD, with D3's dispersion, relaxed 32 placings, and has a work of separation of 1.24 J/m² for this one", "GaP ends, before relaxing and in one cell of its face, in GaP, GaP at 1.9 Å", "Sc₂S₃ ends, before relaxing and in one cell of its face, in ScS₂, Sc₂S₂ at 1.8 Å"], "other_endings": [], "bonding": "shortest distance across 2.37 Å (S–Ga, the film's atom first); contacts within 1.17 times their covalent radii and 0.7 Å of both atoms' shortest: S–Ga 4.8 per nm² at 2.37–2.46 Å, Sc–P 4.8 per nm² at 2.72 Å, Sc–Ga 2.4 per nm² at 2.92 Å", "structure": {"cell_A": [[3.843, 5.434, 0.0], [-3.843, 5.434, 0.0], [0.0, 0.0, 53.76]], "symbols": "Ga P Ga P Ga P Ga P Ga P Ga P Ga P Ga P Ga P Ga P Ga P Ga P Ga P Ga P Ga P Ga P Ga P Ga P Ga P Ga P Sc S S Sc S S Sc S S Sc Sc S S Sc S S Sc S S Sc Sc S S Sc S S Sc S S Sc Sc S S Sc S S Sc S S Sc", "substrate_atoms": 40, "positions_from_the_learned_potential_A": [[-1.93, 7.77, 7.86], [-0.01, 1.2, 7.26], [-0.0, 0.0, 9.31], [1.92, 4.08, 9.4], [-1.92, 8.14, 11.32], [-0.0, 1.34, 11.29], [0.0, 0.0, 13.22], [1.92, 4.08, 13.22], [1.92, 2.72, 15.14], [-0.0, 1.36, 15.14], [0.0, 0.0, 17.07], [1.92, 4.08, 17.07], [1.92, 2.72, 18.99], [-0.0, 1.36, 18.99], [-3.84, 5.43, 20.89], [1.93, 4.07, 20.9], [-1.87, 8.16, 22.85], [0.0, 1.45, 22.74], [0.01, 10.84, 24.48], [1.99, 3.99, 24.8], [1.92, 7.77, 7.86], [-0.01, 6.64, 7.26], [-0.0, 5.44, 9.31], [-1.92, 4.08, 9.4], [1.92, 8.14, 11.32], [-0.0, 6.77, 11.29], [0.0, 5.43, 13.22], [-1.92, 4.08, 13.22], [-1.92, 2.72, 15.14], [-0.0, 6.79, 15.14], [0.0, 5.43, 17.07], [-1.92, 4.08, 17.07], [-1.92, 2.72, 18.99], [-0.0, 6.79, 18.99], [-0.0, 5.42, 20.92], [-1.93, 4.07, 20.9], [1.87, 8.15, 22.85], [-0.0, 6.73, 22.86], [-0.01, 5.24, 24.73], [-1.99, 3.97, 24.8], [-1.93, 6.34, 46.24], [1.93, 3.37, 46.5], [-1.96, 3.88, 46.5], [-0.01, 3.63, 44.83], [0.04, 0.88, 44.69], [-0.06, 6.37, 44.69], [-0.01, 9.06, 44.78], [-1.85, 3.75, 43.0], [1.83, 3.5, 43.0], [-1.93, 6.34, 42.86], [-0.01, 3.62, 41.12], [-0.1, 6.24, 41.06], [0.08, 1.01, 41.06], [1.91, 6.34, 39.4], [1.81, 3.63, 39.32], [-1.82, 3.62, 39.32], [-1.93, 6.34, 39.24], [-0.11, 1.02, 37.58], [0.09, 6.24, 37.58], [-0.01, 3.63, 37.52], [1.91, 6.35, 35.71], [-1.84, 3.52, 35.64], [1.82, 3.73, 35.64], [-0.01, 9.06, 33.99], [0.1, 6.34, 33.91], [-0.12, 0.91, 33.91], [-0.01, 3.63, 33.82], [2.0, 3.73, 32.17], [-2.02, 3.52, 32.17], [1.91, 6.34, 32.1], [-0.01, 9.05, 30.32], [-0.08, 0.8, 30.21], [0.07, 6.45, 30.21], [-1.94, 6.32, 28.53], [-2.02, 3.66, 28.52], [2.01, 3.58, 28.52], [1.93, 6.31, 28.44], [-0.04, 6.48, 26.75], [0.02, 0.86, 26.74], [-0.0, 9.05, 26.77]], "relaxed_positions_A": [[-1.93, 7.77, 7.86], [-0.01, 1.2, 7.26], [-0.0, 0.0, 9.31], [1.92, 4.08, 9.4], [-1.92, 8.14, 11.32], [-0.0, 1.34, 11.29], [0.0, 0.0, 13.22], [1.92, 4.08, 13.22], [1.92, 2.72, 15.14], [0.0, 1.36, 15.14], [0.0, 0.0, 17.07], [1.92, 4.08, 17.07], [1.92, 2.72, 18.99], [0.0, 1.36, 18.99], [-3.84, 5.44, 20.89], [1.94, 4.07, 20.91], [-1.86, 8.17, 22.86], [0.0, 1.46, 22.76], [0.01, 10.84, 24.48], [1.99, 3.99, 24.83], [1.92, 7.77, 7.86], [-0.01, 6.64, 7.26], [-0.0, 5.44, 9.31], [-1.92, 4.08, 9.4], [1.92, 8.14, 11.32], [-0.0, 6.77, 11.29], [0.0, 5.43, 13.22], [-1.92, 4.08, 13.22], [-1.92, 2.72, 15.14], [0.0, 6.79, 15.14], [0.0, 5.43, 17.07], [-1.92, 4.08, 17.07], [-1.92, 2.72, 18.99], [0.0, 6.79, 18.99], [-0.0, 5.42, 20.92], [-1.94, 4.07, 20.91], [1.86, 8.16, 22.85], [-0.0, 6.73, 22.88], [-0.01, 5.25, 24.74], [-1.99, 3.97, 24.82], [-1.94, 6.33, 46.26], [1.93, 3.36, 46.51], [-1.96, 3.87, 46.51], [-0.02, 3.62, 44.85], [0.04, 0.87, 44.7], [-0.06, 6.36, 44.7], [-0.01, 9.05, 44.79], [-1.85, 3.74, 43.01], [1.82, 3.49, 43.01], [-1.93, 6.33, 42.88], [-0.01, 3.61, 41.14], [-0.11, 6.23, 41.07], [0.08, 1.0, 41.07], [1.91, 6.33, 39.42], [1.8, 3.61, 39.33], [-1.82, 3.61, 39.34], [-1.93, 6.33, 39.25], [-0.11, 1.0, 37.6], [0.08, 6.23, 37.6], [-0.01, 3.61, 37.53], [1.91, 6.33, 35.72], [-1.84, 3.51, 35.66], [1.81, 3.72, 35.66], [-0.01, 9.05, 34.0], [0.1, 6.33, 33.92], [-0.12, 0.9, 33.92], [-0.01, 3.62, 33.84], [2.0, 3.72, 32.18], [-2.02, 3.51, 32.18], [1.91, 6.33, 32.11], [-0.01, 9.04, 30.32], [-0.08, 0.78, 30.24], [0.07, 6.44, 30.23], [-1.95, 6.3, 28.55], [-2.02, 3.65, 28.54], [2.01, 3.58, 28.54], [1.93, 6.29, 28.46], [-0.04, 6.46, 26.77], [0.02, 0.84, 26.78], [-0.0, 9.03, 26.77]], "largest_force_eV_per_A": 0.034}, "notes_on_the_results": {"warnings": ["In the slab of Sc₂S₃, the elements' potentials have shifted from the bulk's by amounts that differ by 0.26 eV, and their mean places its edges."]}, "run_times": ["structure search with the learned potential PET-MAD and D3 (80 atoms): 124 s on 16 vCPUs (AMD EPYC).", "r²SCAN+rVV10 potentials and edges of a bulk crystal in our DFT code, 2 runs (2 to 20 atoms): 3 to 6 s each on 16 vCPUs (AMD EPYC).", "HSE06 band edges of a bulk crystal in our DFT code (2 atoms): 8 s on 16 vCPUs (Intel Xeon).", "HSE06 band edges of a bulk crystal in our DFT code (20 atoms): 10 s on 60 vCPUs (AMD EPYC).", "r²SCAN+rVV10 relaxation of a slab in our DFT code, 3 runs (40 to 80 atoms): 28 to 143 s each on 16 vCPUs (AMD EPYC).", "r²SCAN+rVV10 single point of a slab in our DFT code, 3 runs (40 to 80 atoms): 13 to 50 s each on 16 vCPUs (AMD EPYC)."]}